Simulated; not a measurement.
{"series": "Selective deposition: Ru(PhEt)(Et-chd) [(1-ethyl-1,4-cyclohexadiene)(ethylbenzene)ruthenium] on a layer of hexyne [3-hexyne] on each surface", "what_changes": "the surface", "about": "These values are gathered from the members' own records, and the series may have further members that aren't given here. A pair of members is compared in the methods that have both. The methods disagree on it if two put it in opposite orders, each by more than any stated margin, and it's otherwise too close to tell if one is within that margin. Signs are counted likewise. A percentage is null where the mean size is within the margin. Agreement between methods doesn't show that they're right.", "quantities": [{"quantity": "the whole precursor's adsorption energy on the full layer, in eV", "methods_and_checks": ["Plane-wave PAW DFT on slabs in the DFT code. Learned potentials proposed the structures, r²SCAN+rVV10 converged them, and any other method is a single point on those. Energies have no zero-point terms. Each member has the fastest of its searched reactions, by transition-state theory at 250 °C and 10 Pa, so the sort can change along the series. A product can fall back until its by-product leaves, or until a further step uses it up, which is assumed to take a second. An H atom that splits off an arriving molecule on a metal is assumed not to return. The layer is one packing in a small periodic cell, on an ideal slab, and a missing molecule repeats in every cell. A real layer has a range of gaps, and boundaries and dirt, and can spread aside to make room. A co-reactant can also change it, as by hydrolysing a silane's remaining ligands. So these numbers don't say whether a real film grows. No barrier in a layer has been checked against a measurement. Forty cases on layers were searched again, from another seed and with twice the effort. In r²SCAN+rVV10, 76 bound states moved by 0.06 eV on average (5% of the binding), and three were lower by 0.2 to 0.9 eV. 126 reactions' tops moved by 0.15 eV (13% of their mean distance from the gas's level): 12 were lower by 0.2 to 1.3 eV, and 14 higher by 0.2 to 1.0. So the fastest rate at 250 °C moved over a hundredfold on 17 of 75 faces. Both searches share their potentials and their rules for sites, and can miss the same path. These are calculated steps on ideal slabs, and no forecast of whether or where a film grows, even where the methods agree. A rule that we built on such steps called 22 of 50 published cases of selective deposition rightly (44%), where always saying “no selectivity” gets 25."], "members": [{"member": "bare TiN(100)", "r²SCAN+rVV10": -0.85, "rev-vdW-DF2": -0.73, "optB88-vdW": -1.07}]}, {"quantity": "the energy of the fastest reaction's top on the full layer, from the reactants, in eV"}, {"quantity": "the whole precursor's adsorption energy on the layer with one molecule missing, in eV", "methods_and_checks": ["Plane-wave PAW DFT on slabs in the DFT code. Learned potentials proposed the structures, r²SCAN+rVV10 converged them, and any other method is a single point on those. Energies have no zero-point terms. Each member has the fastest of its searched reactions, by transition-state theory at 250 °C and 10 Pa, so the sort can change along the series. A product can fall back until its by-product leaves, or until a further step uses it up, which is assumed to take a second. An H atom that splits off an arriving molecule on a metal is assumed not to return. The layer is one packing in a small periodic cell, on an ideal slab, and a missing molecule repeats in every cell. A real layer has a range of gaps, and boundaries and dirt, and can spread aside to make room. A co-reactant can also change it, as by hydrolysing a silane's remaining ligands. So these numbers don't say whether a real film grows. No barrier in a layer has been checked against a measurement. Forty cases on layers were searched again, from another seed and with twice the effort. In r²SCAN+rVV10, 76 bound states moved by 0.06 eV on average (5% of the binding), and three were lower by 0.2 to 0.9 eV. 126 reactions' tops moved by 0.15 eV (13% of their mean distance from the gas's level): 12 were lower by 0.2 to 1.3 eV, and 14 higher by 0.2 to 1.0. So the fastest rate at 250 °C moved over a hundredfold on 17 of 75 faces. Both searches share their potentials and their rules for sites, and can miss the same path. These are calculated steps on ideal slabs, and no forecast of whether or where a film grows, even where the methods agree. A rule that we built on such steps called 22 of 50 published cases of selective deposition rightly (44%), where always saying “no selectivity” gets 25."], "members": [{"member": "bare TiN(100)", "r²SCAN+rVV10": -1.04, "rev-vdW-DF2": -0.86, "optB88-vdW": -1.22}]}, {"quantity": "the energy of the fastest reaction's top on the layer with one molecule missing, from the reactants, in eV"}]}